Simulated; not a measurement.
{"subject": "a clean grain boundary", "material": "Si (diamond)", "boundary": "Σ3 (11-1)/(-1-15)[1-10] asymmetric tilt boundary", "method": "Plane-wave PAW DFT in our DFT code, at 0 K, without vibrations or spin–orbit coupling. The cell is a periodic bicrystal of 124 atoms, with two equivalent boundaries about 17 Å apart. r²SCAN relaxed its atoms (to 0.01 eV/Å, from a shaken start in place of the program's test for saddles) and its third vector, with the other two held at r²SCAN's bulk lattice. The boundary's energy is the bicrystal's excess over the perfect crystal, on the same k-points in the plane. The work of separation is the energy to part one boundary into two faces in the same repeat, so it has no plastic work and no larger reconstruction. The faces are as the cut leaves them, and may keep part of the boundary. r²SCAN relaxed the faces on a coarser mesh, and their energy is on the bicrystal's. The values in HSE06 and PBEsol are single points on r²SCAN's structures, scaled evenly to each method's own bulk volume. The bicrystal's mesh has 5 k-points (4 in HSE06), a Gaussian smearing of 0.01 eV is extrapolated to none, and the smooth cutoff's middle is 450 eV in r²SCAN, 300 eV in HSE06 and 450 eV in PBEsol. The search for lower electronic states was on for these energies.", "search": "Potentials only proposed the structures. 3,834 trials, many with annealing, varied the grains' slide and the boundary's number of atoms, in repeats of up to 2 coincidence cells. Most ran on Tersoff's and Kumagai's potentials for silicon, scaled to this lattice, and the learned potential PET-MAD ranked the best. The first two searches, which were independent, did not end on the same energy. r²SCAN relaxed 5 candidates, and this is the lowest that ended soundly, or the simplest within 0.003 J/m² plus 0.7% of it. The cut is the weakest that the potential found among 87 flat and wavy ones, with the two weakest compared in r²SCAN.", "lab_check": "Our energies of semiconductors' boundaries have no lab check, as we found no usable measurement in Si or Ge.", "our_tests": "These are of samples from all our crystals. Of 62 boundaries searched again, about three times as long and from other seeds, 4 fell by 3 to 5% in energy and no other by over 1%. In 30, grains 1.7 times as thick changed the energy by 1.3% on average (at most 6.5%), and the excess volume by 0.03 Å (10% of its mean). Relaxing 13 again, with no symmetry and the program's own tolerances and test for saddles, left 12 within 0.5%, while one grain of the other transformed. On six, VASP's r²SCAN was within 3% of our DFT code's in the work of separation, and in the energy within 4%, or 0.003 J/m² for a twin of 0.02.", "doubts": ["Its work of separation is an upper bound, as a larger repeat or a further search may find a weaker cut.", "Some of these results are doubtful; see the notes after them."], "geometry": {"disorientation_deg": 60.0, "lower_grain's_directions": {"x": "[1-10]", "y": "[-1-1-2]"}, "r²SCAN_lattice_constants_A": [5.444, 5.444, 5.444], "in_series": ["the misorientation of the (111) twin, on other planes through [1-10], at 70.5° (the plane's inclination to (111))"]}, "boundary_energy_J_m2": {"r²SCAN": 0.721, "HSE06": 0.697, "PBEsol": 0.618}, "work_of_separation_J_m2": {"r²SCAN": 2.5, "HSE06": 2.55, "PBEsol": 2.35}, "agreement": "The methods agree on the sign of the boundary's energy, and span 14% of r²SCAN's value. The methods agree on the sign of the work of separation, and span 8% of r²SCAN's value.", "in_the_RPA": {"method": "The RPA on r²SCAN's orbitals, structure and lattice, with a screening cutoff of 400 eV, beside r²SCAN on the same coarse mesh. Its convergence wasn't tested.", "no_result": "It ran out of memory."}, "r²SCAN_plain_faces": {"about": "r²SCAN relaxed the perfect crystal's slab, 14 Å thick or more and in its smallest repeat, at the flat cut on this plane that the potential found weakest. Where the grains' planes differ, it's the mean of their two slabs. The work to those faces is the work of that cleaving less the boundary's energy.", "work_of_cleaving_the_perfect_crystal_J_m2": 3.4, "work_of_separation_to_those_faces_J_m2": 2.68}, "r²SCAN_form": {"about": "A bond joins atoms within 2.95 Å. An atom is disturbed if its nearest shells, of twelve or more atoms, lie, as a root mean square, over a tenth of the shortest bond from their places in either grain. A hole's radius is the distance from its middle to the nearest nucleus. Counts are for one boundary.", "excess_volume_A3_per_A2": 0.37, "repeat_in_coincidence_cells": 2, "repeat's_area_A2": 77.0, "the_boundary's_plane_is": "no mirror or glide plane", "disturbed_atoms_per_nm2": 44.2, "net_bonds_missing_per_nm2": 0.0, "bonds_cut_in_separation_per_nm2": 10.4, "shortest_distances_A": {"bicrystal": {"Si–Si": 2.3}, "bulk": {"Si–Si": 2.36}}, "roomiest_hole's_radius_A": {"bicrystal": 3.03, "bulk": 2.36}}, "r²SCAN_sites": {"about": "The 12 most disturbed of the boundary's unlike sites, and then the bulk's.", "columns": ["element", "height_over_the_boundary_A", "in_each_repeat", "bonds", "shortest_bond_A", "mean_bond_A", "voronoi_volume_A3"], "rows": [["Si", -0.48, 1, 4, 2.32, 2.36, 21.7], ["Si", -0.15, 1, 4, 2.38, 2.44, 22.4], ["Si", -0.18, 1, 4, 2.35, 2.4, 22.0], ["Si", -0.3, 1, 4, 2.32, 2.35, 21.2], ["Si", 1.73, 1, 4, 2.35, 2.45, 25.2], ["Si", 1.72, 1, 4, 2.39, 2.46, 23.8], ["Si", -0.37, 1, 4, 2.3, 2.35, 21.1], ["Si", 1.02, 1, 4, 2.3, 2.31, 18.9], ["Si", -0.28, 1, 4, 2.32, 2.39, 21.6], ["Si", 0.77, 1, 4, 2.34, 2.38, 21.4], ["Si", 1.62, 1, 4, 2.32, 2.33, 21.9], ["Si", -2.59, 1, 4, 2.36, 2.37, 22.0], ["Si", "bulk", null, 4, 2.36, 2.36, 20.2]]}, "band_edges_eV": {"about": "The bicrystal's levels are of its sampled k-points alone, which can miss their extremes by tenths of an eV, and a level within about 0.05 eV of an edge can't be told from it. The grains' edges are the perfect crystal's, aligned by the potentials at the atoms in their middles, and where the grains differ, the edge nearer to midgap is taken, and their offset alone narrows the cell's gap. A level beyond its edge, or a gap wider than the crystal's, comes from that sampling or the thin grains, and means only that no level was found in the gap there.", "r²SCAN": {"gap": 1.09, "the_perfect_crystal's_gap": 0.8, "highest_filled_level_over_the_valence_edge": -0.14, "lowest_empty_level_over_the_conduction_edge": 0.15}, "HSE06": {"gap": 1.46, "the_perfect_crystal's_gap": 1.14, "highest_filled_level_over_the_valence_edge": -0.14, "lowest_empty_level_over_the_conduction_edge": 0.19}, "PBEsol": {"gap": 0.8, "the_perfect_crystal's_gap": 0.5, "highest_filled_level_over_the_valence_edge": -0.14, "lowest_empty_level_over_the_conduction_edge": 0.17}}, "r²SCAN_other_forms": [{"repeat_in_coincidence_cells": 2, "boundary_energy_J_m2": 0.738, "excess_volume_A3_per_A2": 0.14}, {"repeat_in_coincidence_cells": 1, "boundary_energy_J_m2": 0.747, "excess_volume_A3_per_A2": 0.14}], "r²SCAN_structure": {"about": "The relaxed bicrystal, in Cartesian Å. One boundary lies at z = 16.61, and the other at about 1.", "cell": [[7.699, 0.0, 0.0], [-1.925, 10.002, 0.0], [-3.813, -3.062, 33.229]], "atoms": ["Si 5.76 8.10 0.34", "Si 1.96 8.13 0.58", "Si 4.80 5.00 1.51", "Si 2.66 3.95 1.53", "Si 4.00 7.33 1.63", "Si 3.12 1.65 1.66", "Si -0.10 8.35 1.73", "Si 1.04 0.63 1.83", "Si 5.65 4.51 3.73", "Si 1.96 4.39 3.82", "Si 3.82 1.16 3.86", "Si 0.08 1.07 3.95", "Si 3.87 7.76 3.95", "Si -0.04 7.77 3.96", "Si -0.03 5.50 4.50", "Si 5.79 2.26 4.50", "Si 1.92 8.91 4.61", "Si 3.80 5.55 4.77", "Si -1.94 8.88 4.79", "Si 1.94 2.23 4.81", "Si -0.01 5.53 6.90", "Si 5.79 2.24 6.91", "Si 1.93 8.91 6.97", "Si 3.83 5.54 7.11", "Si -1.94 8.88 7.12", "Si 1.94 2.24 7.15", "Si 1.87 6.68 7.76", "Si 5.76 0.03 7.78", "Si -0.02 3.36 7.80", "Si -1.90 6.63 7.81", "Si 1.94 -0.02 7.84", "Si 3.90 3.32 7.85", "Si 1.87 6.68 10.12", "Si 5.76 0.02 10.13", "Si -0.02 3.37 10.16", "Si -1.90 6.64 10.17", "Si 1.94 -0.03 10.19", "Si 3.90 3.32 10.21", "Si 3.84 7.77 10.83", "Si 0.01 1.12 10.86", "Si 1.94 4.46 10.87", "Si 3.84 1.09 11.00", "Si -0.02 7.76 11.06", "Si -1.91 4.47 11.07", "Si 3.83 7.77 13.16", "Si 0.01 1.13 13.18", "Si 1.97 4.46 13.20", "Si 3.85 1.09 13.36", "Si -0.01 7.74 13.47", "Si -1.89 4.50 13.47", "Si -1.89 2.23 14.01", "Si 1.90 2.25 14.02", "Si -0.08 -1.07 14.03", "Si 3.88 -1.16 14.11", "Si 3.81 5.61 14.15", "Si 0.13 5.49 14.24", "Si -1.04 -0.63 16.14", "Si -1.83 1.66 16.24", "Si 2.66 8.35 16.31", "Si 1.77 2.67 16.34", "Si 3.11 6.06 16.44", "Si 0.98 5.00 16.46", "Si 3.81 1.87 17.39", "Si 0.01 1.90 17.64", "Si 3.82 -0.39 18.15", "Si -0.03 -0.34 18.23", "Si -3.15 5.51 18.33", "Si -0.57 5.43 18.34", "Si 3.97 3.35 19.20", "Si -0.07 3.39 19.38", "Si 1.92 -0.88 19.41", "Si -1.96 -0.74 19.51", "Si -3.75 6.98 20.14", "Si -0.01 6.91 20.14", "Si 1.98 3.00 20.48", "Si -1.95 2.88 20.64", "Si 1.94 0.71 21.19", "Si -1.94 0.66 21.37", "Si 1.97 6.56 21.43", "Si -1.89 6.63 21.55", "Si 1.97 4.40 22.35", "Si -1.93 4.42 22.39", "Si 0.05 0.32 22.57", "Si 3.81 0.31 22.59", "Si 3.86 -1.93 23.31", "Si 0.04 -1.89 23.38", "Si 0.03 4.03 23.64", "Si -3.83 4.04 23.70", "Si 0.03 1.80 24.40", "Si 3.85 1.79 24.42", "Si -1.91 -2.26 24.67", "Si 0.03 7.72 24.68", "Si 0.03 5.50 25.47", "Si -3.83 5.53 25.51", "Si -1.90 1.41 25.69", "Si 1.93 1.44 25.73", "Si 1.93 -0.78 26.52", "Si -1.90 -0.80 26.54", "Si -1.89 5.15 26.78", "Si 1.93 5.14 26.80", "Si -1.90 2.90 27.50", "Si 1.93 2.91 27.57", "Si 3.85 -1.17 27.83", "Si 0.03 -1.13 27.89", "Si -1.84 6.63 28.61", "Si 1.91 6.61 28.63", "Si -3.81 2.52 28.81", "Si -0.01 2.54 28.85", "Si -3.85 0.31 29.65", "Si -0.01 0.38 29.78", "Si -3.80 6.28 29.83", "Si 0.02 6.23 30.01", "Si -3.79 4.06 30.56", "Si -0.02 3.94 30.73", "Si 1.97 0.03 31.06", "Si -1.98 -0.05 31.06", "Si -1.86 -2.33 31.69", "Si 1.97 -2.18 31.79", "Si 2.03 3.55 31.82", "Si -2.01 3.59 32.01", "Si 2.53 1.51 32.86", "Si -2.59 1.43 32.87", "Si -3.78 -2.72 32.97", "Si 0.07 -2.68 33.05"]}, "notes_on_the_results": {"doubts": ["Few or none of the search's random starts led straight to this form, so a lower one may well exist.", "In r²SCAN and HSE06 the cleaved cell is spin-polarised."]}, "run_times": ["search for the boundary's low forms, on Tersoff's potential for silicon (in LAMMPS) and the learned potential PET-MAD, 2 runs: 719 to 1,057 s each on 16 vCPUs (AMD EPYC).", "search for the boundary's low forms, on Kumagai's potential for silicon (in LAMMPS) and the learned potential PET-MAD, 2 runs: 747 to 941 s each on 16 vCPUs (AMD EPYC, Intel Xeon).", "r²SCAN relaxation of the bulk, in our DFT code (2 atoms): 4 s on 16 vCPUs (AMD EPYC).", "r²SCAN relaxation of one form of the boundary, with single points of it and of the perfect crystal, in our DFT code, 5 runs (66 to 132 atoms): 36 to 123 s each on 16 vCPUs (AMD EPYC, AMD EPYC 9755).", "r²SCAN single points of the bicrystal and the perfect crystal, in our DFT code, 3 runs (66 to 132 atoms): 70 to 157 s each on 16 vCPUs (AMD EPYC, Intel Xeon).", "search for the weakest cut, on the learned potential PET-MAD (124 atoms): 173 s on 16 vCPUs (AMD EPYC).", "r²SCAN relaxation and single point of the cleaved cell, in our DFT code, 2 runs (124 atoms): 1,707 to 1,783 s each on 16 vCPUs (AMD EPYC 9755).", "HSE06 relaxation of the bulk, in our DFT code (2 atoms): 17 s on 16 vCPUs (AMD EPYC).", "HSE06 single points of the bicrystal and the perfect crystal, in our DFT code (124 atoms): 41 s on one H100.", "HSE06 single point of the cleaved cell, in our DFT code (124 atoms): 44 s on one H100.", "PBEsol relaxation of the bulk, in our DFT code (2 atoms): 4 s on 16 vCPUs (AMD EPYC).", "PBEsol single points of the bicrystal and the perfect crystal, in our DFT code (124 atoms): 124 s on 16 vCPUs (AMD EPYC 9755).", "PBEsol single point of the cleaved cell, in our DFT code (124 atoms): 256 s on 16 vCPUs (Intel Xeon).", "search for the perfect crystal's weakest flat cut, on the learned potential PET-MAD (10 atoms): 22 s on 8 vCPUs (AMD EPYC).", "r²SCAN relaxation and single point of the cleaved cell, in our DFT code, 2 runs (10 to 28 atoms): 129 to 524 s each on 8 vCPUs (AMD EPYC 9755, Intel Xeon).", "r²SCAN and RPA single points of the bicrystal and the perfect crystal, in our DFT code, in which at least one calculation stopped for want of memory: 11,672 s on 32 vCPUs (AMD EPYC)."]}